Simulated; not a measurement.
{"property": "nucleation of a metal on a surface: a small cluster, flat against heaped", "metal": "Mo", "atoms": 5, "substrate": "bare IrO₂(110)", "series": ["Mo clusters on bare IrO₂(110), by the number of atoms", "Clusters of 5 atoms on bare IrO₂(110), by the metal", "Clusters of 5 Mo atoms, by the substrate"], "slab": "The slab was cut from the bulk crystal, with 3 trilayers. The lowest is held at the bulk's places. Its cell has 108 atoms. This thin slab shears by about 0.2 Å across its rows, which a thick one may not.", "method": "Plane-wave PAW DFT, with a dipole correction, a 3×3 k-mesh and 0.15 eV of Gaussian smearing, from which the energies are extrapolated to none. r²SCAN+rVV10 (cutoff 570 eV) chose the structures. RPBE (510 eV) and PBEsol (510 eV) relaxed those again wherever they give a value, with no wider search. All are on r²SCAN+rVV10's lattice. In the DFT code each final energy had a search for lower electronic states with collinear spins, which doesn't try every magnetic order. There is no spin–orbit, zero-point or thermal term, and no vibrations were calculated. The free atom is in each method's lowest state, which needn't be the real atom's.", "search": "The learned potentials PET-MAD-S v1.6.0 and PET-OMat-S v1.0.0 (with D3) and a third one relaxed 470 random, grown and altered starts, and any that split or came within 4.3 Å of its periodic image was dropped. r²SCAN+rVV10 at 450 eV on a 2×2 k-mesh shifted off Γ began to relax 27 of their low structures, and went on with 9, of which 4 had the full settings. A potential also chose some of the relaxations' steps, but every structure here ends on DFT's own forces (at most 0.06 eV/Å, or 0.08 in the other relaxed methods).", "definitions": "A cluster is heaped if an atom sits on top of others, or stands over 1.2 Å above one and clearly further from the slab, so an upright one counts. Any other is called flat, and can be tilted, puckered or even three-dimensional. Either may be a saddle. One under which a bond of the slab has parted counts apart, as reacted. Reactions, alloying and defects weren't searched for. But for their difference, the energies are of the lower of flat and heaped, and a positive binding is a gain.", "known_errors": "This method missed our own marks against measurements. In r²SCAN+rVV10, dimers' binding on metals had a median error of 47% (0.09 eV; always guessing the measured median gives 34%), too strong in 6 of 14, with the right sign in 10 of 11 changes over 0.1 eV. Lone atoms' binding, nearly all on metals, had a median error of 26% (0.53 eV; always guessing the measured median gives 15%), too strong in 21 of 26, with the right sign in 48 of 62 changes over 0.1 eV. Whether the flat cluster of six is the lower gave the observed wetting in 50 of 59 pairs, and wrongly said 'wets' in 9 and 'does not wet' in 0, while guessing that metals alone are wetted gets 50. No nitride, silica or passivated face was among these. A search of twice the effort from another seed, on 25 random pairs of this sort, ended over 0.1 eV lower for 8 of 129 structures and as much higher for 1 (by at most 1.2 eV, or 11% of that one's binding against free atoms). It found 6 forms that the first hadn't, and missed 3. With a denser mesh (and a metal one layer thicker) or a wider sheet, the binding per atom of 12 clusters of four against free atoms moved by at most 0.09 eV (2%). Heaped less flat moved by at most 0.11 eV (10% of its mean size), but for one case whose new search missed the lowest heap, by 2.0 eV.", "doubts": ["Some of these results are doubtful; see the notes after them."], "energies_eV": {"heaped less flat, for the whole cluster (positive if flat is lower)": {"r²SCAN+rVV10": -0.01, "RPBE": -0.55, "PBEsol": -0.33}, "binding per atom, against lone adatoms": {"r²SCAN+rVV10": 0.25, "RPBE": 0.51, "PBEsol": 0.59}, "binding of the last atom, against a lone adatom": {"r²SCAN+rVV10": -0.06, "RPBE": 0.49, "PBEsol": 0.54}, "energy per atom over the bulk metal": {"r²SCAN+rVV10": 0.67, "RPBE": 0.81, "PBEsol": 0.87}, "binding per atom, against free atoms": {"r²SCAN+rVV10": 5.32, "RPBE": 4.84, "PBEsol": 6.25}, "binding against two clusters, of 3 and 2 atoms": {"r²SCAN+rVV10": -0.54, "RPBE": 0.36, "PBEsol": 0.07}}, "agreement_on_the_sign": {"heaped less flat, for the whole cluster (positive if flat is lower)": "too close to tell, as a value is within 0.05 eV of zero", "binding per atom, against lone adatoms": "all 3 methods agree"}, "reacted_over_the_lowest_intact_in_r²SCAN+rVV10_eV": -1.36, "structures_in_r²SCAN+rVV10": {"surface_cell_ang": [[11.4, 0.0], [-4.37, 10.52]], "flat": {"shape": "planar", "raised_atoms": 0, "distances_between_neighbours_ang": [2.3, 2.5, 2.59, 2.61, 2.88, 2.92, 3.2], "each_atom's_nearest_in_the_slab_ang": ["O 2.06, O 2.13", "O 2.01, O 2.02", "O 1.94, O 2.00", "O 2.01", "O 2.05"], "heights_over_the_clean_slab's_highest_atom_but_H_ang": [0.9, 0.73, 0.56, 1.05, 1.16], "largest_move_of_a_slab_atom_but_H_ang": 0.39, "bader_charge_e": 4.16, "atoms'_Hirshfeld_moments_muB": [1.3, -0.1, 1.6, -0.8, 1.2], "moment_of_the_cell_muB": 3.7, "work_function_eV": 4.22, "binding_within_the_cluster_lifted_off_and_frozen_eV": 8.11, "binding_of_that_frozen_cluster_to_the_slab_eV": 18.49, "distance_to_its_periodic_image_ang": 6.3, "atoms_from_its_middle_ang": ["Mo 1.66 0.63 0.02", "Mo -0.45 2.12 -0.15", "Mo 1.69 -2.54 -0.32", "Mo -0.53 -0.78 0.17", "Mo -2.37 0.58 0.28"], "nearest_slab_atoms_ang": ["O 1.46 -4.45 -0.62", "O 1.23 -1.89 -2.15", "O -1.08 -2.49 -0.72", "O -0.37 4.06 -0.66", "O -0.08 1.88 -2.13", "O -3.63 -0.66 -0.77", "O 2.28 2.44 -0.75", "O 2.57 0.13 -1.84", "Ir 3.26 -1.79 -1.96", "Ir 0.53 -0.02 -2.14", "Ir 0.12 -3.59 -2.02", "Ir -2.08 1.70 -2.10", "Ir 1.08 3.51 -2.06", "O -1.42 -0.16 -2.47", "O 3.91 -3.71 -1.93", "O -4.06 1.61 -2.12", "Ir 3.72 1.76 -2.05", "Ir -2.49 -1.77 -2.06", "O -2.72 3.59 -1.90"]}, "heaped": {"shape": "three-dimensional", "raised_atoms": 1, "distances_between_neighbours_ang": [2.3, 2.45, 2.49, 2.54, 2.57, 2.7, 2.86, 2.9, 3.35], "each_atom's_nearest_in_the_slab_ang": ["O 1.96", "O 1.95", "O 1.96, O 2.02", "O 3.97", "O 1.99"], "heights_over_the_clean_slab's_highest_atom_but_H_ang": [0.79, 0.8, 0.63, 2.52, 0.97], "largest_move_of_a_slab_atom_but_H_ang": 0.51, "bader_charge_e": 3.62, "atoms'_Hirshfeld_moments_muB": [0.0, 0.5, -0.1, -0.1, 1.4], "moment_of_the_cell_muB": 2.7, "work_function_eV": 4.01, "binding_within_the_cluster_lifted_off_and_frozen_eV": 9.38, "binding_of_that_frozen_cluster_to_the_slab_eV": 17.21, "distance_to_its_periodic_image_ang": 7.4, "atoms_from_its_middle_ang": ["Mo -0.07 -1.66 -0.35", "Mo -2.00 -0.40 -0.34", "Mo 0.00 1.69 -0.51", "Mo 0.02 0.13 1.38", "Mo 2.06 0.24 -0.17"], "nearest_slab_atoms_ang": ["O -3.41 -1.60 -0.92", "O 0.16 3.61 -0.89", "O -0.68 -3.44 -0.91", "O 2.84 1.88 -1.00", "O 0.42 1.19 -2.43", "O 3.06 -0.58 -2.06", "Ir 1.06 -0.72 -2.38", "Ir -1.59 1.03 -2.39", "Ir 1.57 2.87 -2.30", "O -0.90 -0.82 -2.85", "Ir -1.98 -2.44 -2.26", "O 1.73 -2.62 -2.32", "O -3.58 0.93 -2.32", "O -2.23 2.94 -2.21", "Ir 4.20 1.08 -2.30", "Ir 0.66 -4.25 -2.27", "Ir -4.68 -0.70 -2.28"]}, "reacted": {"shape": "three-dimensional", "distances_between_neighbours_ang": [2.46, 2.46, 2.73, 2.73, 2.98, 2.98, 3.05, 3.13], "each_atom's_nearest_in_the_slab_ang": ["O 2.11, O 2.19, O 2.26", "O 1.98", "O 2.11, O 2.18, O 2.26", "O 1.96, O 1.97, O 2.03", "O 1.96, O 1.97, O 2.03"], "heights_over_the_clean_slab's_highest_atom_but_H_ang": [0.61, 2.33, 0.61, 0.59, 0.59], "slab_bonds_parted": {"Ir–O": 2}, "largest_move_of_a_slab_atom_but_H_ang": 2.36, "bader_charge_e": 5.46, "atoms'_Hirshfeld_moments_muB": [1.1, -0.3, 1.1, -0.7, -0.7], "moment_of_the_cell_muB": 2.5, "work_function_eV": 4.1, "distance_to_its_periodic_image_ang": 7.3, "atoms_from_its_middle_ang": ["Mo 0.57 -1.90 -0.33", "Mo -0.22 -0.32 1.38", "Mo -1.97 -0.21 -0.34", "Mo 2.11 0.35 -0.36", "Mo -0.49 2.08 -0.36"], "nearest_slab_atoms_ang": ["O -0.83 3.98 -0.72", "O 4.00 0.76 -0.72", "O 2.02 0.22 -2.32", "O -0.58 1.95 -2.32", "O 0.85 1.28 0.93", "O -1.96 -0.07 -2.44", "O 0.69 -1.84 -2.44", "O -4.06 -0.68 -0.76", "O 0.93 -4.01 -0.76", "O -1.59 -2.38 -0.81", "Ir 0.65 3.57 -2.14", "Ir 3.04 1.97 -2.14", "Ir -3.06 -1.73 -2.16", "Ir -0.42 -3.49 -2.16", "Ir -2.61 1.83 -2.09", "Ir 2.69 -1.71 -2.09", "Ir 0.03 0.05 -2.22"]}}, "lone_adatom": {"binding_against_the_free_atom_eV": {"r²SCAN+rVV10": 5.07, "RPBE": 4.32, "PBEsol": 5.65}, "in_r²SCAN+rVV10": {"each_atom's_nearest_in_the_slab_ang": ["O 1.94, O 2.09, O 2.09"], "heights_over_the_clean_slab's_highest_atom_but_H_ang": [0.41], "largest_move_of_a_slab_atom_but_H_ang": 0.51, "bader_charge_e": 1.54, "atoms'_Hirshfeld_moments_muB": [1.9], "moment_of_the_cell_muB": 1.9, "work_function_eV": 5.35}}, "free_atom's_unpaired_electrons": {"r²SCAN+rVV10": 6.0, "RPBE": 6.0, "PBEsol": 6.0}, "bulk_metal_cohesive_energy_eV": {"r²SCAN+rVV10": 5.99, "RPBE": 5.65, "PBEsol": 7.12}, "clean_slab_in_r²SCAN+rVV10": {"work_function_eV": 6.09}, "other_runs": "Those of the lone adatom, the clean slab and the other references are in this pair's record of two atoms, and each smaller cluster's in its own.", "notes_on_the_results": {"doubts": ["Under the lone adatom, a slab atom over 4.5 Å away moved by 0.5 Å, so its energy may include a change of the surface itself.", "Under the flat cluster of 4, a slab atom over 4.5 Å away moved by 0.5 Å, so its energy may include a change of the surface itself.", "Under the heaped cluster of 4, a slab atom over 4.5 Å away moved by 0.5 Å, so its energy may include a change of the surface itself.", "With 1, 2, 3, 4 and 5 Mo a reacted structure lies lower in r²SCAN+rVV10, so the intact ones that the energies use are only metastable."]}, "run_times": ["relaxations with a learned potential, and not DFT, 5 runs (113 atoms): 2 to 36 s each on one shared H100.", "search for a cluster's structures on the learned potential PET-MAD-S v1.6.0 (113 atoms): 1,325 s on 8 vCPUs (AMD EPYC).", "search for a cluster's structures on the learned potential PET-OMat-S v1.0.0 (113 atoms): 769 s on 8 vCPUs (AMD EPYC).", "r²SCAN+rVV10 points of a first look at a cluster, in the DFT code, 13 runs (113 atoms): 183 to 695 s each on 16 vCPUs (AMD EPYC, AMD EPYC 9755, Intel Xeon, Intel Xeon 6975P-C).", "r²SCAN+rVV10 points of a first look at a cluster (first steps chosen on PET-OMat-S v1.0.0, corrected to them), in the DFT code, 8 runs (113 atoms): 179 to 1,352 s each on 16 vCPUs (AMD EPYC, AMD EPYC 9755, Intel Xeon, Intel Xeon 6975P-C).", "r²SCAN+rVV10 points of a first look at a cluster (first steps chosen on PET-MAD-S v1.6.0, corrected to them), in the DFT code, 6 runs (113 atoms): 235 to 532 s each on 16 vCPUs (AMD EPYC, AMD EPYC 9755, Intel Xeon).", "r²SCAN+rVV10 points that relax a cluster, in the DFT code, 5 runs (113 atoms): 405 to 3,357 s each on 16 vCPUs (AMD EPYC, Intel Xeon).", "r²SCAN+rVV10 points that relax a cluster (first steps chosen on PET-MAD-S v1.6.0, corrected to them), in the DFT code, 3 runs (113 atoms): 708 to 913 s each on 16 vCPUs (Intel Xeon).", "r²SCAN+rVV10 points that relax a cluster, in the DFT code (113 atoms): 619 s on 8 vCPUs (Intel Xeon).", "r²SCAN+rVV10 points that relax a cluster, with the search for lower states, in the DFT code, 2 runs (113 atoms): 4,287 to 7,832 s each on 32 vCPUs (Intel Xeon).", "r²SCAN+rVV10 points that relax a cluster, with the search for lower states (first steps chosen on PET-MAD-S v1.6.0, corrected to them), in the DFT code, 2 runs (113 atoms): 1,697 to 5,515 s each on 32 vCPUs (AMD EPYC, Intel Xeon).", "RPBE points that relax a cluster, with the search for lower states, in the DFT code (113 atoms): 1,867 s on 32 vCPUs (AMD EPYC).", "PBEsol points that relax a cluster, with the search for lower states, in the DFT code (113 atoms): 1,717 s on 32 vCPUs (Intel Xeon).", "r²SCAN+rVV10 single points of a cluster lifted off its slab, with the search for lower states, in the DFT code, 2 runs (5 atoms): 470 to 745 s each on 8 vCPUs (AMD EPYC, Intel Xeon).", "RPBE points that relax a cluster, with the search for lower states (first steps chosen on PET-MAD-S v1.6.0, corrected to them), in the DFT code (113 atoms): 828 s on 32 vCPUs (AMD EPYC).", "PBEsol points that relax a cluster, with the search for lower states (first steps chosen on PET-MAD-S v1.6.0, corrected to them), in the DFT code (113 atoms): 1,380 s on 32 vCPUs (AMD EPYC)."]}